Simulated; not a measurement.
{"property": "energy of slip along a plane", "host": "TiO2", "host_structure": "rutile-type", "slip": "slip by [0 0 1] on (0 1 0)", "series": ["The slip by [0 0 1] on (0 1 0) in rutile-type crystals", "Slip in rutile-type TiO2"], "definition": "It's the generalised stacking-fault energy: the excess over the perfect crystal, for each unit of area, as the crystal above a plane slips on that below. Its highest value is the unstable fault energy, and isn't a dislocation's Peierls barrier. On the straight path the atoms and the cell relax only along the normal. Its second half mirrors its first. On the free path they also relax sideways, at right angles to the vector. No atom relaxes along the vector, and the plane keeps its smallest cell, so a lower route may exist. This slip was chosen for its wide gap and short vector, and needn't be one that the crystal uses. Where the plane has unlike gaps between its layers of atoms, the curve is for one of them, which the structure shows.", "method": "r²SCAN, with plane waves and PAW, in a leaning periodic cell of 30 atoms with no vacuum, and one slip plane in its 23 Å. The learned potential PET-MAD mapped 121 shifts, up to 1.0 Å to either side of the straight path, in each of 2 gaps between atomic planes, and chose the gap. Its lowest route gave the free path's starts. The plane waves faded out smoothly about a cutoff of 540 eV, with Gaussian smearing of 0.05 eV, and energies are taken to zero width. It was relaxed on 9×6×1 (generalised) k-points, and its energy is on 16×10×1. The DFT code's search for lower electronic states ran on each final structure, and included magnetic ones. HSE06, PBEsol and LDA repeated the highest points as single points on r²SCAN's structures, at 510, 510 and 510 eV. The structures were scaled by 0.998 for PBEsol and 0.990 for LDA, which brings the pure host to that functional's own volume. HSE06 took the coarser mesh, and its energies add r²SCAN's change from that to the finer one. There is no spin–orbit coupling, and no vibration or temperature. Neighbours are listed out to 2.38 Å, or to 1.22 times the nearest one's distance if that is more.", "known_errors": "The energy of slip hasn't been checked against measurements. Cells half as long again moved six curves' tops by 0.3% on average. A search on a wider grid, with about four times the points, found no lower unbroken path for any of 20 curves drawn at random.", "doubts": ["Some of these results are doubtful; see the notes after them."], "geometry_r2SCAN": {"vector_in_the_printed_cells_ang": [-2.953, 0.0, 0.0], "its_length_ang": 2.953, "gap_between_the_atomic_planes_ang": 0.898}, "straight_path": {"highest_energy_mJ_per_m2": {"r2SCAN": 1888, "HSE06": 1841, "PBEsol": 1759, "LDA": 2045}, "agreement": "The methods agree on the sign. They span 286, or 15% of their mean size.", "its_share_of_the_vector": 0.5, "steepest_slope_r2SCAN_GPa": 20.37, "curve_r2SCAN": {"share_of_the_vector": [0.1, 0.2, 0.3, 0.4, 0.5], "energy_mJ_per_m2": [293, 870, 1413, 1769, 1888], "restoring_stress_GPa": [17.22, 20.16, 15.77, 8.1, 0.0], "expansion_along_the_normal_ang": [0.06, 0.19, 0.34, 0.45, 0.5], "gap_on_the_mesh_eV": [2.27, 2.18, 2.03, 1.9, 1.84], "shortest_distance_across_the_plane_ang": ["Ti–O 1.80", "Ti–O 1.74", "Ti–O 1.72", "Ti–O 1.71", "Ti–O 1.71"]}, "at_the_highest_point_r2SCAN": {"on_the_coarser_mesh_mJ_per_m2": 1888, "nearest_inequivalent_atoms": [{"element": "O", "height_ang": -1.97, "neighbours_ang": "1 Ti at 1.875, 2 Ti at 2.007", "bader_charge_e": -1.21}, {"element": "O", "height_ang": -1.4, "neighbours_ang": "2 Ti at 1.856, 1 Ti at 2.119", "bader_charge_e": -1.2}, {"element": "Ti", "height_ang": -0.73, "neighbours_ang": "1 O at 1.707, 2 O at 1.856, 1 O at 1.875", "bader_charge_e": 2.25}, {"element": "O", "height_ang": 0.73, "neighbours_ang": "1 Ti at 1.707, 1 Ti at 1.922", "bader_charge_e": -1.05}, {"element": "O", "height_ang": 1.28, "neighbours_ang": "2 Ti at 1.889", "bader_charge_e": -1.14}, {"element": "Ti", "height_ang": 2.04, "neighbours_ang": "2 O at 1.889, 1 O at 1.922, 2 O at 2.017, 1 O at 2.076", "bader_charge_e": 2.35}], "cell_ang": [[2.953, 0.0, 0.0], [0.0, 4.596, 0.0], [-1.477, 0.0, 23.478]], "atoms_ang": ["O 1.477 0.898 0.603", "O 0.000 3.196 1.101", "Ti 1.477 2.298 1.864", "O 0.000 1.400 2.908", "O 1.477 3.698 3.407", "Ti 0.000 0.000 4.170", "O 1.477 0.898 5.213", "O 0.000 3.196 5.717", "Ti 1.477 2.298 6.479", "O 0.000 1.400 7.499", "O 1.477 3.698 8.070", "Ti 0.000 0.000 8.746", "O 0.000 0.898 10.198", "O 1.477 3.196 10.752", "Ti 0.000 2.298 11.514", "O 1.477 1.400 12.554", "O 0.000 3.698 13.047", "Ti 1.477 0.000 13.811", "O 0.000 0.898 14.855", "O 1.477 3.196 15.356", "Ti 0.000 2.298 16.119", "O 1.477 1.400 17.163", "O 0.000 3.698 17.661", "Ti 1.477 0.000 18.425", "O 0.000 0.898 19.469", "O 1.477 3.196 19.967", "Ti 0.000 2.298 20.731", "O 1.477 1.400 21.775", "O 0.000 3.698 22.273", "Ti 1.477 0.000 23.037"]}}, "free_path": {"highest_energy_mJ_per_m2": {"r2SCAN": 1597, "HSE06": 1675, "PBEsol": 1434, "LDA": 1527}, "agreement": "The methods agree on the sign. They span 241, or 15% of their mean size.", "its_share_of_the_vector": 0.5, "curve_r2SCAN": {"share_of_the_vector": [0.1, 0.2, 0.3, 0.4, 0.5, 0.6, 0.7, 0.8, 0.9], "energy_mJ_per_m2": [261, 736, 1204, 1515, 1597, 1515, 1204, 736, 261], "restoring_stress_GPa": [14.44, 16.72, 14.12, 6.31, 0.0, -6.31, -14.12, -16.72, -14.44], "expansion_along_the_normal_ang": [0.06, 0.16, 0.21, 0.19, 0.18, 0.19, 0.21, 0.16, 0.06], "move_to_the_side_ang": [-0.09, -0.21, -0.33, -0.42, -0.37, -0.42, -0.33, -0.21, -0.09], "gap_on_the_mesh_eV": [2.3, 2.3, 2.27, 2.2, 2.22, 2.2, 2.27, 2.3, 2.3], "shortest_distance_across_the_plane_ang": ["Ti–O 1.83", "Ti–O 1.79", "Ti–O 1.77", "Ti–O 1.77", "Ti–O 1.77", "Ti–O 1.77", "Ti–O 1.77", "Ti–O 1.79", "Ti–O 1.83"]}, "at_the_highest_point_r2SCAN": {"on_the_coarser_mesh_mJ_per_m2": 1597, "nearest_inequivalent_atoms": [{"element": "O", "height_ang": -1.98, "neighbours_ang": "2 Ti at 1.913, 1 Ti at 2.157", "bader_charge_e": -1.17}, {"element": "O", "height_ang": -1.56, "neighbours_ang": "2 Ti at 1.887, 1 Ti at 2.145", "bader_charge_e": -1.16}, {"element": "Ti", "height_ang": -0.54, "neighbours_ang": "1 O at 1.766, 2 O at 1.887, 1 O at 2.157, 2 O at 2.225", "bader_charge_e": 2.28}, {"element": "O", "height_ang": 0.54, "neighbours_ang": "1 Ti at 1.766, 1 Ti at 1.855", "bader_charge_e": -1.04}, {"element": "O", "height_ang": 0.87, "neighbours_ang": "2 Ti at 2.036, 2 Ti at 2.225, 1 O at 2.449", "bader_charge_e": -1.25}, {"element": "Ti", "height_ang": 1.85, "neighbours_ang": "1 O at 1.855, 2 O at 1.910, 2 O at 2.036, 1 O at 2.064", "bader_charge_e": 2.35}], "cell_ang": [[2.953, 0.0, 0.0], [0.0, 4.596, 0.0], [-1.477, 0.367, 23.161]], "atoms_ang": ["O 1.477 0.810 0.658", "O 0.000 3.111 1.156", "Ti 1.477 2.161 2.038", "O 0.000 1.326 2.957", "O 1.477 3.628 3.459", "Ti 0.000 4.456 4.360", "O 1.477 0.828 5.264", "O 0.000 3.126 5.747", "Ti 1.477 2.146 6.630", "O 0.000 1.382 7.576", "O 1.477 3.800 7.997", "Ti 0.000 4.376 9.020", "O 0.000 1.182 10.095", "O 1.477 3.482 10.425", "Ti 0.000 2.488 11.412", "O 1.477 1.722 12.351", "O 0.000 4.008 12.807", "Ti 1.477 0.221 13.724", "O 0.000 1.171 14.632", "O 1.477 3.467 15.115", "Ti 0.000 2.522 16.004", "O 1.477 1.680 16.923", "O 0.000 3.977 17.421", "Ti 1.477 0.234 18.319", "O 0.000 1.172 19.222", "O 1.477 3.470 19.720", "Ti 0.000 2.531 20.604", "O 1.477 1.677 21.519", "O 0.000 3.977 22.021", "Ti 1.477 0.236 22.917"]}}, "perfect_crystal_r2SCAN": {"space_group": "P4_2/mnm (136)", "unstrained_cell_to_which_the_indices_refer": {"a_ang": 4.596, "b_ang": 4.596, "c_ang": 2.953, "alpha": 90.0, "beta": 90.0, "gamma": 90.0}, "bulk_modulus_at_fixed_shape_and_sites_GPa": 252, "unstrained_gap_eV": 2.22, "atoms": [{"element": "O", "neighbours_ang": "2 Ti at 1.947, 1 Ti at 1.980", "bader_charge_e": -1.19}, {"element": "Ti", "neighbours_ang": "4 O at 1.947, 2 O at 1.980", "bader_charge_e": 2.38}]}, "notes_on_the_results": {"doubts": ["Bonds far from the fault changed by up to 0.04 Å (2%), so the crystal is soft or unstable, and the energy depends on the cell's height."]}, "run_times": ["r²SCAN relaxation of the perfect crystal, in the DFT code (6 atoms): 18 s on 8 vCPUs (AMD EPYC).", "a search of paths of slip on the learned potential PET-MAD (18 atoms): 83 s on 16 vCPUs (Intel Xeon).", "r²SCAN single points of the perfect crystal, in the DFT code (30 atoms): 101 s on 8 vCPUs (AMD EPYC).", "r²SCAN relaxations and single points along a slip, in the DFT code, 15 runs (30 atoms): 153 to 533 s each on 16 vCPUs (AMD EPYC, Intel Xeon).", "HSE06 single points on r²SCAN's structures, in the DFT code (30 atoms): 790 s on 16 vCPUs (Intel Xeon).", "PBEsol search for the perfect crystal's volume, in the DFT code (6 atoms): 9 s on 8 vCPUs (Intel Xeon).", "PBEsol single points on r²SCAN's structures, in the DFT code (30 atoms): 234 s on 16 vCPUs (Intel Xeon).", "LDA search for the perfect crystal's volume, in the DFT code (6 atoms): 8 s on 8 vCPUs (Intel Xeon).", "LDA single points on r²SCAN's structures, in the DFT code (30 atoms): 205 s on 16 vCPUs (Intel Xeon)."]}